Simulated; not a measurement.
{"formula": "Ca4Pt4Si3", "space_group": "C2/c", "property": "orbital make-up of the electronic states", "method": {"name": "r²SCAN, with Löwdin's projections of the states", "program": "our DFT code", "known_error": "In our tests on 61 crystals, our DFT code and VASP agreed within 0.05 eV on a centre and 1 point on a share nine times in ten, but another choice of orbitals often changes a share by 10 to 60% of itself, and typically moves a centre by 0.1 eV, or by 0.3 for an early metal's d and 0.7 for a metal's p."}, "notes": ["Our DFT code projects the states on free atoms' orbitals, made orthogonal by Löwdin's method, and our own script averages over energy, so counts and shares are approximate.", "A shell's centre is the mean energy of the middle 80% of its filled states, over all its element's atoms, and its marks are the means around their 10% and 90% points. Its count includes its share of the bonds, so a formally empty shell has one too.", "Energies are from the Fermi level, and states are counted down to −12 eV, or −17 for Si 3p. A shell may have gaps between its marks, so its centre is a mean and needn't be a level. Weight in a distant band can pull a mark far out, and the centre too.", "Densities of states are of both spins, and are converged to about 5%, except beside narrow peaks and in dips. Those at the Fermi level are averaged over about 0.1 eV, so beside a steep edge they take in its tail.", "The rest of the states lies in shells that aren't named, such as most elements' outer s, or in no orbital, as between the atoms. Most metals' empty p shells aren't projected on, so their neighbours' counts and shares take in part of that weight.", "The empty d shell of Ca is projected on for the shares, and not for the counts.", "The d shell of Ca is wide enough to take in part of the neighbours' states, so its weight at the Fermi level can be too high.", "These states are calculated without spin–orbit coupling, which would split Pt 5d."], "values": {"filled_shells": {"Pt 5d": {"electrons_per_atom": 9.2, "centre_eV": -3.9, "lower_mark_eV": -5.5, "upper_mark_eV": -2.5}, "Si 3p": {"electrons_per_atom": 3.4, "centre_eV": -3.49, "lower_mark_eV": -6.0, "upper_mark_eV": -0.7}}, "states_at_the_fermi_level_per_eV_per_atom": 0.25, "mean_states_per_eV_per_atom_in_ranges_from_the_fermi_level": {"−1.5 to 0 eV": 0.36, "−0.3 to 0 eV": 0.26, "0 to 0.3 eV": 0.32, "0 to 1.5 eV": 0.44}, "shares_at_the_fermi_level_percent": {"Si 3p": 30, "Ca 3d": 28, "Pt 5d": 20, "the rest": 23}, "states_at_the_fermi_level_per_eV_per_atom_of_its_element": {"Ca 3d": 0.19, "Pt 5d": 0.13, "Si 3p": 0.27}}, "structure": {"cell": {"a": 20.653, "b": 5.743, "c": 7.787, "beta": 109.68}, "sites": [["Ca", "8f", 0.068, 0.1332, 0.1763], ["Ca", "8f", 0.17, 0.3776, 0.9129], ["Pt", "8f", 0.0618, 0.3537, 0.5318], ["Pt", "8f", 0.2185, 0.1345, 0.3232], ["Si", "4e", 0, 0.5927, 0.25], ["Si", "8f", 0.1735, 0.1383, 0.5756]], "relaxed_in": "r²SCAN", "starting_structure": "a guess, made by putting other elements into another crystal's structure, and relaxing or resizing it with learned potentials"}, "ground_state": {"method": "r²SCAN", "program": "our DFT code", "energy_above_hull_meV_per_atom": 0, "magnetic_order": "none"}, "notes_on_the_results": {"notes": ["Within 1.5 eV of the Fermi level the density of states, per eV and atom and averaged over about 0.1 eV, is highest (0.61) at +1.30 eV. Within 1.5 eV of the Fermi level it is lowest (0.25) at −0.05 eV."]}, "run_times": {"this_property": ["Our DFT code, r²SCAN single point with density of states, 2 runs (22 atoms, 245 k-points, 1,296-point k-mesh for the density of states): 2.1 to 2.2 min each on 16 vCPUs (AMD EPYC).", "Of these, the runs added for the analysis of the shells (methods run: r²SCAN) used 35 vCPU-minutes.", "Of these, the runs added for the analysis of the Fermi level (methods run: r²SCAN) used 34 vCPU-minutes.", "A calculation may also rest on runs that weren't added for it."]}}